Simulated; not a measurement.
{"formula": "Mg2GaO2(BO3)", "space_group": "Pbam", "property": "infrared spectrum", "method": {"name": "r²SCAN, from the harmonic vibrations at Γ and the Born charges", "program": "dft", "known_error": "In our tests of r²SCAN on 200 measured infrared and Raman lines of 41 crystals, half of the frequencies were within 1.6% and nine in ten within 7%, soft ones worst, but no intensity was compared with a measurement."}, "notes": ["By symmetry, the optical modes are 16Ag + 16B1g + 8B2g + 8B3g, seen in Raman spectra alone; 9B1u + 19B2u + 19B3u, seen in infrared spectra alone; and 10Au, seen in neither.", "Only a few kinds of bond are examined in naming a mode's motion, so it may also stretch others.", "The lines are at their harmonic, transverse frequencies. Stability away from Γ wasn't calculated. Intensities are areas, averaged over directions and for a mole of the formula as it's written. A relative one has the largest as 100, and is null where symmetry forbids the line. Brackets give the direction of the field that is absorbed. Only the main shares of the kinetic energy are given.", "The remaining notes are on the crystal's structure and ground state.", "The gap in r²SCAN is typically 20 to 30% too narrow, by our tests."], "values": {"infrared_active_lines": 47, "strongest_line_cm-1": 1244, "its_intensity_km_per_mol": 1268, "total_intensity_km_per_mol": 6355, "highest_polar_longitudinal_frequency_cm-1": 1403, "lines": [{"frequency_cm-1": 81, "symmetry": "Au", "relative_intensity": null, "raman_active": false, "kinetic_energy": "Ga 43%, O 34%, Mg 22%"}, {"frequency_cm-1": 99, "symmetry": "B2g", "relative_intensity": null, "raman_active": true, "kinetic_energy": "Ga 59%, O 28%"}, {"frequency_cm-1": 111, "symmetry": "Au", "relative_intensity": null, "raman_active": false, "kinetic_energy": "O 44%, Mg 40%, Ga 16%"}, {"frequency_cm-1": 126, "symmetry": "B3g", "relative_intensity": null, "raman_active": true, "kinetic_energy": "Ga 81%, O 18%"}, {"frequency_cm-1": 140, "symmetry": "B2u (∥ b)", "relative_intensity": 0, "raman_active": false, "kinetic_energy": "Ga 51%, O 24%, Mg 23%"}, {"frequency_cm-1": 142, "symmetry": "B1u (∥ c)", "relative_intensity": 1, "raman_active": false, "kinetic_energy": "Mg 39%, O 35%, Ga 25%"}, {"frequency_cm-1": 146, "symmetry": "Ag", "relative_intensity": null, "raman_active": true, "kinetic_energy": "Ga 71%, O 18%"}, {"frequency_cm-1": 155, "symmetry": "B3u (∥ a)", "relative_intensity": 0, "raman_active": false, "kinetic_energy": "Ga 77%, Mg 16%"}, {"frequency_cm-1": 161, "symmetry": "B2u (∥ b)", "relative_intensity": 4, "raman_active": false, "kinetic_energy": "Ga 46%, Mg 35%, O 18%"}, {"frequency_cm-1": 164, "symmetry": "Ag", "relative_intensity": null, "raman_active": true, "kinetic_energy": "Ga 53%, O 27%, Mg 16%"}, {"frequency_cm-1": 164, "symmetry": "B1g", "relative_intensity": null, "raman_active": true, "kinetic_energy": "Ga 83%"}, {"frequency_cm-1": 165, "symmetry": "B3g", "relative_intensity": null, "raman_active": true, "kinetic_energy": "O 51%, Mg 48%"}, {"frequency_cm-1": 175, "symmetry": "B2g", "relative_intensity": null, "raman_active": true, "kinetic_energy": "O 36%, Mg 34%, Ga 24%"}, {"frequency_cm-1": 199, "symmetry": "Au", "relative_intensity": null, "raman_active": false, "kinetic_energy": "Mg 38%, O 32%, Ga 25%"}, {"frequency_cm-1": 200, "symmetry": "B1u (∥ c)", "relative_intensity": 1, "raman_active": false, "kinetic_energy": "Mg 41%, O 31%, Ga 25%"}, {"frequency_cm-1": 210, "symmetry": "B3u (∥ a)", "relative_intensity": 0, "raman_active": false, "kinetic_energy": "Mg 64%, O 34%"}, {"frequency_cm-1": 227, "symmetry": "B1u (∥ c)", "relative_intensity": 0, "raman_active": false, "kinetic_energy": "Mg 73%, O 23%"}, {"frequency_cm-1": 229, "symmetry": "Ag", "relative_intensity": null, "raman_active": true, "kinetic_energy": "O 35%, Mg 34%, Ga 23%"}, {"frequency_cm-1": 233, "symmetry": "B2u (∥ b)", "relative_intensity": 0, "raman_active": false, "kinetic_energy": "O 43%, Mg 38%"}, {"frequency_cm-1": 233, "symmetry": "Au", "relative_intensity": null, "raman_active": false, "kinetic_energy": "Mg 79%, O 21%"}, {"frequency_cm-1": 233, "symmetry": "B1g", "relative_intensity": null, "raman_active": true, "kinetic_energy": "Ga 78%, O 19%"}, {"frequency_cm-1": 235, "symmetry": "B3u (∥ a)", "relative_intensity": 2, "raman_active": false, "kinetic_energy": "Ga 34%, O 30%, Mg 28%"}, {"frequency_cm-1": 258, "symmetry": "B3g", "relative_intensity": null, "raman_active": true, "kinetic_energy": "O 75%, B 20%", "motion": "shifts BO₃ groups"}, {"frequency_cm-1": 262, "symmetry": "B3u (∥ a)", "relative_intensity": 3, "raman_active": false, "kinetic_energy": "O 44%, Mg 38%"}, {"frequency_cm-1": 265, "symmetry": "B1g", "relative_intensity": null, "raman_active": true, "kinetic_energy": "Mg 47%, O 43%"}, {"frequency_cm-1": 271, "symmetry": "Au", "relative_intensity": null, "raman_active": false, "kinetic_energy": "O 79%", "motion": "shifts BO₃ groups"}, {"frequency_cm-1": 277, "symmetry": "B2g", "relative_intensity": null, "raman_active": true, "kinetic_energy": "O 95%", "motion": "turns BO₃ groups"}, {"frequency_cm-1": 284, "symmetry": "B1u (∥ c)", "relative_intensity": 2, "raman_active": false, "kinetic_energy": "O 97%", "motion": "turns BO₃ groups"}, {"frequency_cm-1": 287, "symmetry": "B2g", "relative_intensity": null, "raman_active": true, "kinetic_energy": "O 90%", "motion": "turns BO₃ groups"}, {"frequency_cm-1": 296, "symmetry": "B3g", "relative_intensity": null, "raman_active": true, "kinetic_energy": "O 99%", "motion": "turns BO₃ groups"}, {"frequency_cm-1": 299, "symmetry": "Ag", "relative_intensity": null, "raman_active": true, "kinetic_energy": "O 76%", "motion": "shifts BO₃ groups"}, {"frequency_cm-1": 304, "symmetry": "B2u (∥ b)", "relative_intensity": 13, "raman_active": false, "kinetic_energy": "O 54%, Mg 27%, Ga 18%", "motion": "stretches Ga–O"}, {"frequency_cm-1": 311, "symmetry": "B3u (∥ a)", "relative_intensity": 2, "raman_active": false, "kinetic_energy": "Mg 72%, O 26%"}, {"frequency_cm-1": 329, "symmetry": "B2g", "relative_intensity": null, "raman_active": true, "kinetic_energy": "O 57%, Mg 39%", "motion": "stretches Mg–O"}, {"frequency_cm-1": 330, "symmetry": "B1g", "relative_intensity": null, "raman_active": true, "kinetic_energy": "O 82%, B 16%", "motion": "shifts BO₃ groups"}, {"frequency_cm-1": 332, "symmetry": "B3g", "relative_intensity": null, "raman_active": true, "kinetic_energy": "O 62%, Mg 37%", "motion": "stretches Mg–O"}, {"frequency_cm-1": 332, "symmetry": "B1u (∥ c)", "relative_intensity": 44, "raman_active": false, "kinetic_energy": "Mg 56%, O 34%", "motion": "stretches Mg–O"}, {"frequency_cm-1": 340, "symmetry": "B1g", "relative_intensity": null, "raman_active": true, "kinetic_energy": "O 94%", "motion": "turns BO₃ groups"}, {"frequency_cm-1": 341, "symmetry": "Au", "relative_intensity": null, "raman_active": false, "kinetic_energy": "Mg 52%, O 47%", "motion": "stretches Mg–O"}, {"frequency_cm-1": 346, "symmetry": "Ag", "relative_intensity": null, "raman_active": true, "kinetic_energy": "O 64%, Mg 18%, Ga 17%"}, {"frequency_cm-1": 353, "symmetry": "Au", "relative_intensity": null, "raman_active": false, "kinetic_energy": "O 51%, Mg 46%", "motion": "stretches Mg–O"}, {"frequency_cm-1": 356, "symmetry": "B1u (∥ c)", "relative_intensity": 2, "raman_active": false, "kinetic_energy": "O 55%, Mg 44%", "motion": "stretches Mg–O"}, {"frequency_cm-1": 356, "symmetry": "B2u (∥ b)", "relative_intensity": 0, "raman_active": false, "kinetic_energy": "Mg 62%, O 29%", "motion": "stretches Mg–O"}, {"frequency_cm-1": 357, "symmetry": "B2g", "relative_intensity": null, "raman_active": true, "kinetic_energy": "O 83%", "motion": "stretches Mg–O"}, {"frequency_cm-1": 360, "symmetry": "B3u (∥ a)", "relative_intensity": 2, "raman_active": false, "kinetic_energy": "Mg 56%, O 41%"}, {"frequency_cm-1": 363, "symmetry": "B3g", "relative_intensity": null, "raman_active": true, "kinetic_energy": "O 86%", "motion": "stretches Mg–O"}, {"frequency_cm-1": 363, "symmetry": "B2u (∥ b)", "relative_intensity": 15, "raman_active": false, "kinetic_energy": "O 49%, Mg 47%"}, {"frequency_cm-1": 367, "symmetry": "Ag", "relative_intensity": null, "raman_active": true, "kinetic_energy": "O 49%, Mg 47%", "motion": "stretches Mg–O"}, {"frequency_cm-1": 372, "symmetry": "B3u (∥ a)", "relative_intensity": 8, "raman_active": false, "kinetic_energy": "O 62%, Mg 30%", "motion": "stretches Mg–O"}, {"frequency_cm-1": 379, "symmetry": "B2u (∥ b)", "relative_intensity": 13, "raman_active": false, "kinetic_energy": "Mg 57%, O 37%"}, {"frequency_cm-1": 386, "symmetry": "B1g", "relative_intensity": null, "raman_active": true, "kinetic_energy": "Mg 65%, O 24%"}, {"frequency_cm-1": 388, "symmetry": "Ag", "relative_intensity": null, "raman_active": true, "kinetic_energy": "O 70%, Mg 29%"}, {"frequency_cm-1": 389, "symmetry": "B1u (∥ c)", "relative_intensity": 3, "raman_active": false, "kinetic_energy": "O 78%, Mg 20%", "motion": "stretches Mg–O"}, {"frequency_cm-1": 392, "symmetry": "B2u (∥ b)", "relative_intensity": 20, "raman_active": false, "kinetic_energy": "O 52%, Mg 44%", "motion": "stretches Mg–O"}, {"frequency_cm-1": 394, "symmetry": "B3u (∥ a)", "relative_intensity": 5, "raman_active": false, "kinetic_energy": "O 61%, Mg 36%", "motion": "stretches Mg–O"}, {"frequency_cm-1": 395, "symmetry": "Au", "relative_intensity": null, "raman_active": false, "kinetic_energy": "O 82%, Mg 17%", "motion": "stretches Mg–O"}, {"frequency_cm-1": 398, "symmetry": "B1g", "relative_intensity": null, "raman_active": true, "kinetic_energy": "O 64%, Mg 27%", "motion": "stretches Mg–O"}, {"frequency_cm-1": 412, "symmetry": "B3u (∥ a)", "relative_intensity": 45, "raman_active": false, "kinetic_energy": "Mg 67%, O 28%", "motion": "stretches Mg–O"}, {"frequency_cm-1": 417, "symmetry": "B2u (∥ b)", "relative_intensity": 0, "raman_active": false, "kinetic_energy": "Mg 64%, O 23%"}, {"frequency_cm-1": 429, "symmetry": "B1g", "relative_intensity": null, "raman_active": true, "kinetic_energy": "O 90%", "motion": "stretches Mg–O"}, {"frequency_cm-1": 452, "symmetry": "B2u (∥ b)", "relative_intensity": 0, "raman_active": false, "kinetic_energy": "Mg 87%", "motion": "stretches Mg–O"}, {"frequency_cm-1": 454, "symmetry": "B3g", "relative_intensity": null, "raman_active": true, "kinetic_energy": "O 87%", "motion": "stretches Ga–O"}, {"frequency_cm-1": 457, "symmetry": "B2g", "relative_intensity": null, "raman_active": true, "kinetic_energy": "O 88%", "motion": "stretches Ga–O"}, {"frequency_cm-1": 460, "symmetry": "B2u (∥ b)", "relative_intensity": 3, "raman_active": false, "kinetic_energy": "O 73%, Mg 23%", "motion": "stretches Mg–O"}, {"frequency_cm-1": 460, "symmetry": "Au", "relative_intensity": null, "raman_active": false, "kinetic_energy": "O 87%", "motion": "stretches Ga–O"}, {"frequency_cm-1": 461, "symmetry": "B1u (∥ c)", "relative_intensity": 45, "raman_active": false, "kinetic_energy": "O 85%", "motion": "stretches Ga–O"}, {"frequency_cm-1": 464, "symmetry": "Ag", "relative_intensity": null, "raman_active": true, "kinetic_energy": "O 80%, Mg 17%", "motion": "stretches Mg–O"}, {"frequency_cm-1": 469, "symmetry": "B3u (∥ a)", "relative_intensity": 30, "raman_active": false, "kinetic_energy": "O 71%, Mg 25%", "motion": "stretches Mg–O"}, {"frequency_cm-1": 494, "symmetry": "B3u (∥ a)", "relative_intensity": 3, "raman_active": false, "kinetic_energy": "Mg 46%, O 33%, Ga 20%"}, {"frequency_cm-1": 498, "symmetry": "B2u (∥ b)", "relative_intensity": 12, "raman_active": false, "kinetic_energy": "O 73%", "motion": "stretches Mg–O"}, {"frequency_cm-1": 506, "symmetry": "B3u (∥ a)", "relative_intensity": 4, "raman_active": false, "kinetic_energy": "Mg 53%, O 41%", "motion": "stretches Mg–O"}, {"frequency_cm-1": 509, "symmetry": "Ag", "relative_intensity": null, "raman_active": true, "kinetic_energy": "O 70%, Mg 17%", "motion": "stretches Mg–O"}, {"frequency_cm-1": 530, "symmetry": "B1g", "relative_intensity": null, "raman_active": true, "kinetic_energy": "O 73%, Ga 17%", "motion": "stretches Ga–O and Mg–O"}, {"frequency_cm-1": 557, "symmetry": "Ag", "relative_intensity": null, "raman_active": true, "kinetic_energy": "O 90%", "motion": "stretches Ga–O and Mg–O"}, {"frequency_cm-1": 562, "symmetry": "B2u (∥ b)", "relative_intensity": 16, "raman_active": false, "kinetic_energy": "O 72%, Mg 24%", "motion": "stretches Mg–O"}, {"frequency_cm-1": 585, "symmetry": "B3u (∥ a)", "relative_intensity": 0, "raman_active": false, "kinetic_energy": "O 66%, Mg 26%", "motion": "stretches Mg–O"}, {"frequency_cm-1": 612, "symmetry": "Ag", "relative_intensity": null, "raman_active": true, "kinetic_energy": "O 90%", "motion": "stretches Mg–O and Ga–O"}, {"frequency_cm-1": 616, "symmetry": "B1g", "relative_intensity": null, "raman_active": true, "kinetic_energy": "O 83%", "motion": "stretches Mg–O and Ga–O"}, {"frequency_cm-1": 635, "symmetry": "B2u (∥ b)", "relative_intensity": 2, "raman_active": false, "kinetic_energy": "O 90%", "motion": "bends BO₃ groups"}, {"frequency_cm-1": 640, "symmetry": "B1g", "relative_intensity": null, "raman_active": true, "kinetic_energy": "O 84%", "motion": "bends BO₃ groups"}, {"frequency_cm-1": 644, "symmetry": "B3u (∥ a)", "relative_intensity": 0, "raman_active": false, "kinetic_energy": "O 89%", "motion": "bends BO₃ groups"}, {"frequency_cm-1": 656, "symmetry": "B1g", "relative_intensity": null, "raman_active": true, "kinetic_energy": "O 87%", "motion": "bends BO₃ groups"}, {"frequency_cm-1": 658, "symmetry": "B3u (∥ a)", "relative_intensity": 0, "raman_active": false, "kinetic_energy": "O 90%", "motion": "bends BO₃ groups"}, {"frequency_cm-1": 660, "symmetry": "Ag", "relative_intensity": null, "raman_active": true, "kinetic_energy": "O 87%", "motion": "bends BO₃ groups"}, {"frequency_cm-1": 672, "symmetry": "B3u (∥ a)", "relative_intensity": 1, "raman_active": false, "kinetic_energy": "O 90%", "motion": "stretches Ga–O and Mg–O"}, {"frequency_cm-1": 674, "symmetry": "B1g", "relative_intensity": null, "raman_active": true, "kinetic_energy": "O 94%", "motion": "bends BO₃ groups"}, {"frequency_cm-1": 675, "symmetry": "Ag", "relative_intensity": null, "raman_active": true, "kinetic_energy": "O 94%", "motion": "stretches Ga–O and Mg–O"}, {"frequency_cm-1": 675, "symmetry": "B2u (∥ b)", "relative_intensity": 0, "raman_active": false, "kinetic_energy": "O 89%", "motion": "bends BO₃ groups"}, {"frequency_cm-1": 702, "symmetry": "B3g", "relative_intensity": null, "raman_active": true, "kinetic_energy": "B 78%, O 22%", "motion": "bends BO₃ groups"}, {"frequency_cm-1": 702, "symmetry": "Au", "relative_intensity": null, "raman_active": false, "kinetic_energy": "B 78%, O 22%", "motion": "bends BO₃ groups"}, {"frequency_cm-1": 703, "symmetry": "B2g", "relative_intensity": null, "raman_active": true, "kinetic_energy": "B 77%, O 22%", "motion": "bends BO₃ groups"}, {"frequency_cm-1": 703, "symmetry": "B1u (∥ c)", "relative_intensity": 19, "raman_active": false, "kinetic_energy": "B 77%, O 23%", "motion": "bends BO₃ groups"}, {"frequency_cm-1": 711, "symmetry": "B2u (∥ b)", "relative_intensity": 0, "raman_active": false, "kinetic_energy": "O 75%, Mg 21%", "motion": "stretches Mg–O and Ga–O"}, {"frequency_cm-1": 957, "symmetry": "Ag", "relative_intensity": null, "raman_active": true, "kinetic_energy": "O 100%", "motion": "stretches B–O symmetrically"}, {"frequency_cm-1": 958, "symmetry": "B1g", "relative_intensity": null, "raman_active": true, "kinetic_energy": "O 99%", "motion": "stretches B–O symmetrically"}, {"frequency_cm-1": 960, "symmetry": "B2u (∥ b)", "relative_intensity": 0, "raman_active": false, "kinetic_energy": "O 97%", "motion": "stretches B–O symmetrically"}, {"frequency_cm-1": 963, "symmetry": "B3u (∥ a)", "relative_intensity": 0, "raman_active": false, "kinetic_energy": "O 98%", "motion": "stretches B–O symmetrically"}, {"frequency_cm-1": 1244, "symmetry": "B2u (∥ b)", "relative_intensity": 100, "raman_active": false, "kinetic_energy": "B 75%, O 24%", "motion": "stretches B–O antisymmetrically"}, {"frequency_cm-1": 1250, "symmetry": "Ag", "relative_intensity": null, "raman_active": true, "kinetic_energy": "B 74%, O 25%", "motion": "stretches B–O antisymmetrically"}, {"frequency_cm-1": 1278, "symmetry": "B3u (∥ a)", "relative_intensity": 31, "raman_active": false, "kinetic_energy": "B 74%, O 25%", "motion": "stretches B–O antisymmetrically"}, {"frequency_cm-1": 1333, "symmetry": "Ag", "relative_intensity": null, "raman_active": true, "kinetic_energy": "B 73%, O 26%", "motion": "stretches B–O antisymmetrically"}, {"frequency_cm-1": 1334, "symmetry": "B1g", "relative_intensity": null, "raman_active": true, "kinetic_energy": "B 72%, O 27%", "motion": "stretches B–O antisymmetrically"}, {"frequency_cm-1": 1338, "symmetry": "B3u (∥ a)", "relative_intensity": 45, "raman_active": false, "kinetic_energy": "B 73%, O 26%", "motion": "stretches B–O antisymmetrically"}, {"frequency_cm-1": 1344, "symmetry": "B2u (∥ b)", "relative_intensity": 0, "raman_active": false, "kinetic_energy": "B 72%, O 28%", "motion": "stretches B–O antisymmetrically"}, {"frequency_cm-1": 1376, "symmetry": "B1g", "relative_intensity": null, "raman_active": true, "kinetic_energy": "B 71%, O 29%", "motion": "stretches B–O antisymmetrically"}]}, "structure": {"cell": {"a": 9.226, "b": 12.252, "c": 2.969}, "sites": [["Mg", "2a", 0, 0, 0], ["Mg", "2d", 0, 0.5, 0.5], ["Mg", "4g", 0.0012, 0.2812, 0], ["Ga", "4h", 0.2392, 0.1159, 0.5], ["B", "4h", 0.2278, 0.8601, 0.5], ["O", "4g", 0.1104, 0.1431, 0], ["O", "4g", 0.1199, 0.577, 0], ["O", "4h", 0.1238, 0.358, 0.5], ["O", "4h", 0.1502, 0.9568, 0.5], ["O", "4h", 0.1515, 0.7622, 0.5]], "relaxed_in": "r²SCAN", "starting_structure": "a guess, made by putting other elements into another crystal's structure, and relaxing or resizing it with learned potentials"}, "ground_state": {"method": "r²SCAN", "program": "dft", "energy_above_hull_meV_per_atom": 0, "magnetic_order": "none"}, "notes_on_the_results": {"notes": ["The Born charges, as means over directions and each element's atoms, are 2.10 for Mg, 3.10 for Ga, 2.12 for B and −1.88 for O. A line's dipole needn't follow from the mean Born charges, since their principal values run from 0.87 to 2.95 for B and from −2.68 to −1.30 for O."]}, "run_times": {"this_property": ["r²SCAN DFPT Γ-point phonons, permittivity and Born charges with their ground state (36 atoms, 28 k-points, further k-points of its own for the field's response): 2.3 min on 16 vCPUs (Intel Xeon)."]}}